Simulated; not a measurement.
{"title": "In dissolved in Ti₃SiC₂", "series": ["Guests in Ti₃SiC₂, between the sites", "Guests in Ti₃SiC₂, on the C site", "Guests in Ti₃SiC₂, on the Si site", "Guests in Ti₃SiC₂, on the Ti site", "In in conducting carbides, between the sites", "In in conducting carbides, on a metal's site", "In in conducting carbides, on a non-metal's site"], "method": "Plane-wave PAW DFT in our DFT code, in a neutral periodic cell of the ideal crystal, of fixed size, at 0 K, with no zero-point energy or spin–orbit coupling. The learned potential PET-OMat-S 1.0 proposed starting structures, and gives none of the values. r²SCAN relaxed them with quicker settings: a 2×2×2 k-mesh, a smearing of 0.2 eV, coarser grids, larger cores for a host's late metals, and plane waves that fade out around 390 eV. r²SCAN's energies are single points at those structures, on a 6×6×4 mesh (interpolated from a coarser one) with that cutoff at 390 eV and a search for lower electronic and magnetic states, and are extrapolated from a smearing of 0.1 eV to none. PBEsol, RPBE and optB86b-vdW gave single points on the coarse mesh, with spin only where r²SCAN has moments and with those structures stretched to each one's own lattice, and take r²SCAN's correction for the mesh.", "definitions": "A solution energy is that of putting one guest atom in the crystal, and is positive where that costs energy. The guest comes from body-centred tetragonal In. A removed host atom joins its own pure element (hexagonal close-packed Ti; diamond-cubic Si; diamond), so energies for different sites aren't for one equilibrium. A relaxation volume is by how much the defect would swell the crystal at a fixed shape (which the bulk modulus also assumes), from the cell's pressure. The strain energy is roughly what that swelling would take off the solution energy, and hasn't been taken off.", "known_errors": "These solution energies haven't been checked against measurements. In tests, a final mesh 1.6 times as dense moved 9 solution energies by 0.03 eV on average (0.9% of their size, and 0.06 eV at most). Cells of twice the size moved 15 solution energies by 0.05 eV on average (1.4% of their size, and 0.19 eV at most). VASP in our DFT code's place moved 9 solution energies by 0.01 eV on average (0.3% of their size, and 0.03 eV at most).", "host": {"name": "Ti₃SiC₂", "structure": "layered MAX phase", "space_group": "P6_3/mmc (194)", "r²SCAN lattice constants, Å": [3.067, 3.067, 17.681], "r²SCAN bulk modulus, GPa": 193, "supercell": "192 sites, at least 12.27 Å from their images", "formation energy, eV per atom": {"r²SCAN": -0.97, "PBEsol": -0.93, "RPBE": -0.86, "optB86b-vdW": -0.93}, "r²SCAN mean Bader charges, e": {"Ti": 1.62, "Si": -1.04, "C": -1.92}}, "sites": {"on the Ti site": {"solution energy, eV": {"against pure Ti": {"r²SCAN": 4.46, "PBEsol": 4.54, "RPBE": 4.44, "optB86b-vdW": 4.56}}, "agreement": "r²SCAN, PBEsol, RPBE and optB86b-vdW put it from 4.44 to 4.56 eV, a spread of 3% of r²SCAN's value.", "in r²SCAN": {"guest's nearest atoms' distances, Å": {"C": [2.36, 2.36, 2.36], "Si": [2.77, 2.77, 2.79]}, "guest's Bader charge, e": 0.88, "guest's Bader volume, Å³": 15.5, "guest's moment, μB": 0.0, "relaxation volume, Å³": 6.8, "those distances in the perfect crystal, Å": {"C": [2.09, 2.09, 2.09], "Si": [2.7, 2.7, 2.7]}, "guest's distance from the site, Å": 0.37, "largest move of a host atom, Å": 0.43, "strain energy of the fixed cell, eV": 0.01, "atoms around the guest (x y z from it, Å)": "C 0.00 -1.83 1.48; C 1.58 0.92 1.48; C -1.59 0.92 1.48; Si 0.00 2.18 -1.72; Si -1.89 -1.09 -1.72; Si 1.90 -1.10 -1.72; Ti 1.52 -2.67 0.39; Ti 3.07 0.02 0.39; Ti 1.55 2.66 0.39; Ti -1.53 -2.67 0.39; Ti -1.56 2.66 0.39; Ti -3.08 0.02 0.39; Ti 1.52 -0.88 2.75; Ti -0.01 1.76 2.75; Ti -1.53 -0.88 2.75", "each Wyckoff site's energy over the lowest, with the quicker settings, eV": [["2a", 1.79], ["4f", 0.0]]}}, "on the Si site": {"solution energy, eV": {"against pure Si": {"r²SCAN": 0.79, "PBEsol": 1.03, "RPBE": 0.99, "optB86b-vdW": 0.97}}, "agreement": "r²SCAN, PBEsol, RPBE and optB86b-vdW put it from 0.79 to 1.03 eV, a spread of 30% of r²SCAN's value.", "in r²SCAN": {"guest's nearest atoms' distances, Å": {"Ti": [2.77, 2.77, 2.77, 2.77, 2.77, 2.77], "Si": [3.07, 3.07, 3.07, 3.07, 3.08, 3.08]}, "guest's Bader charge, e": -0.62, "guest's Bader volume, Å³": 21.6, "guest's moment, μB": 0.0, "relaxation volume, Å³": 8.3, "those distances in the perfect crystal, Å": {"Ti": [2.7, 2.7, 2.7, 2.7, 2.7, 2.7], "Si": [3.07, 3.07, 3.07, 3.07, 3.07, 3.07]}, "guest's distance from the site, Å": 0.0, "largest move of a host atom, Å": 0.08, "strain energy of the fixed cell, eV": 0.02, "atoms around the guest (x y z from it, Å)": "Ti -1.56 0.90 2.10; Ti 0.00 -1.80 2.10; Ti -1.56 0.90 -2.10; Ti 1.56 0.90 -2.10; Ti 0.00 -1.81 -2.10; Ti 1.57 0.90 2.10; Si -1.48 -2.69 0.00; Si 1.59 2.62 0.00; Si 1.49 -2.69 0.00; Si 3.07 0.07 0.00; Si -3.07 0.07 0.00; Si -1.60 2.63 0.00"}}, "on the C site": {"solution energy, eV": {"against pure C": {"r²SCAN": 7.69, "PBEsol": 7.41, "RPBE": 7.41, "optB86b-vdW": 7.4}}, "agreement": "r²SCAN, PBEsol, RPBE and optB86b-vdW put it from 7.40 to 7.69 eV, a spread of 4% of r²SCAN's value.", "in r²SCAN": {"guest's nearest atoms' distances, Å": {"Ti": [2.41, 2.42, 2.42, 2.52, 2.52, 2.52], "C": [3.1, 3.1, 3.11, 3.11, 3.11, 3.11]}, "guest's Bader charge, e": -0.66, "guest's Bader volume, Å³": 19.3, "guest's moment, μB": 0.0, "relaxation volume, Å³": 20.7, "those distances in the perfect crystal, Å": {"Ti": [2.09, 2.09, 2.09, 2.19, 2.19, 2.19]}, "guest's distance from the site, Å": 0.23, "largest move of a host atom, Å": 0.45, "strain energy of the fixed cell, eV": 0.11, "atoms around the guest (x y z from it, Å)": "Ti 1.83 -1.06 -1.16; Ti -1.84 -1.06 -1.16; Ti 0.00 2.12 -1.16; Ti -1.67 0.97 1.61; Ti 0.00 -1.93 1.61; Ti 1.68 0.97 1.61; C 1.56 -2.68 0.21; C 3.10 -0.01 0.21; C -3.10 -0.01 0.21; C -1.54 2.69 0.21; C -1.56 -2.68 0.21; C 1.54 2.69 0.21; C 1.54 -0.89 2.80; C 0.00 1.78 2.80; C -1.54 -0.89 2.80; Si 0.00 -1.85 -2.95; Si 1.60 0.93 -2.95; Si -1.60 0.93 -2.94"}}, "added, as an interstitial": {"solution energy, eV": {"r²SCAN": 1.82, "PBEsol": 1.89, "RPBE": 2.01, "optB86b-vdW": 2.08}, "agreement": "r²SCAN, PBEsol, RPBE and optB86b-vdW put it from 1.82 to 2.08 eV, a spread of 14% of r²SCAN's value.", "in r²SCAN": {"form": "The guest is on a site of Si, 0.06 Å from its centre. Empty or shared site: Si (3.0 Å from the guest). An atom of Si (3.1 Å from the guest) lies off the sites, 2.36 Å from an atom of Si. An atom of Si (4.3 Å from the guest) lies off the sites, 2.32 Å from an atom of Si.", "guest's nearest atoms' distances, Å": {"Ti": [2.77, 2.77, 2.77, 2.77, 2.81, 2.81], "Si": [3.0, 3.05, 3.07, 3.1, 3.14, 3.24], "C": [3.59, 3.59]}, "guest's Bader charge, e": -0.61, "guest's Bader volume, Å³": 22.1, "guest's moment, μB": 0.0, "relaxation volume, Å³": 17.5, "atoms around the guest (x y z from it, Å)": "Ti 0.06 -1.78 -2.11; Ti 0.06 -1.78 2.11; Ti -1.48 0.96 2.13; Ti -1.48 0.96 -2.13; Ti 1.61 0.92 2.12; Ti 1.61 0.92 -2.12; Si -1.31 -2.70 0.00; Si 3.05 0.08 0.00; Si 1.53 -2.66 0.00; Si 1.67 2.61 0.00; Si -2.89 1.22 0.00; Si -1.27 2.99 0.00", "strain energy of the fixed cell, eV": 0.08}}}, "run_times": ["r²SCAN relaxation of the perfect supercell, in our DFT code (192 atoms): 189 s on 16 vCPUs (AMD EPYC).", "r²SCAN single points at the full cutoff, on the fine mesh with a search for lower electronic states, and on the coarse mesh, in our DFT code (192 atoms): 1,131 s on 32 vCPUs (AMD EPYC).", "single points in PBEsol, RPBE, optB86b-vdW, in our DFT code (192 atoms): 349 s on 8 vCPUs (AMD EPYC).", "relaxations of a reference crystal or molecule in each functional, in our DFT code, 10 runs (2 to 12 atoms): 4 to 38 s each on 8 vCPUs (AMD EPYC).", "a search for single sites' forms with the learned potential PET-OMat-S 1.0, which only proposes structures, 3 runs (192 atoms): 69 to 150 s each on 4 vCPUs (AMD EPYC).", "r²SCAN relaxations of one site, in our DFT code, 3 runs (192 atoms): 517 to 678 s each on 8 vCPUs (AMD EPYC 9755, Intel Xeon Platinum 8375C).", "r²SCAN single points at the full cutoff, on the fine mesh with a search for lower electronic states, and on the coarse mesh, in our DFT code, 5 runs (192 to 193 atoms): 51 to 68 s each on one H100.", "single points in PBEsol, RPBE, optB86b-vdW, in our DFT code, 4 runs (192 to 193 atoms): 13 to 21 s each on one H100.", "a search for forms and paths with the learned potential PET-OMat-S 1.0, which only proposes structures (193 atoms): 1,780 s on 8 vCPUs (Intel Xeon).", "a stretch of the search for the lowest path, which is many r²SCAN relaxations and elastic bands, in our DFT code (193 atoms): 2,472 s on one H100."]}